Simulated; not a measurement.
{"title": "Ordered monolayers of R–SO₃H (R = 1H,1H,2H,2H-perfluorodecyl) on bare wurtzite ZnO(10-10)", "method": "Plane-wave PAW DFT in VASP 6.6.1, at 0 K with no vibrations. rev-vdW-DF2 relaxed the structures, and r²SCAN+rVV10, optB88-vdW and BEEF-vdW are single points on those. The three vdW-DFs use VASP's recommended PAW datasets at 500 eV, and r²SCAN+rVV10 harder ones at 600 eV. The single points have real-space projectors, a dipole correction and on a metal a finer mesh of k-points than the relaxations. Smearing is Gaussian, of 0.15 eV on a metal and otherwise 0.03, and energies are extrapolated to none. At each density, rigid molecules with extended chains were packed from random starts, the learned potential PET-MAD-S with D3 relaxed and varied the best of those, and DFT relaxed the lowest few. The free molecule is the lowest of up to four conformers, with its chain extended. A second search on the potential began from the lowest arrangements of the heads and their protons that it had found with ethyl tails.", "known_errors": "This kind of calculation missed our marks against measured monolayers, each of which was compared at its measured density, or else at the one with the lowest energy per molecule. For 33 layers the change of work function was off by 0.5 to 0.6 eV (69 to 87%, by the functional), mostly too negative, which is about as poor as guessing one value. Only 8 of those were measured from a clean face, and there rev-vdW-DF2 was off by 0.4 eV (56%). The tilts of 22 were off by 23° (109%), mostly too large. The thicknesses of 13 were off by 18%, and the densities of 18 by 19%, both mostly too small. The energies are unchecked. A second, harder search of 55 random layers found a packing over 0.1 eV lower for 3 of them, by up to 0.3 eV (16%). It moved their changes of work function, which depend strongly on the packing, by about 0.14 eV (12%) on average, and by up to 1.6 eV. Finer k-points moved 16 layers' energies by at most 0.02 eV (0.3% on average). The layer is a perfect crystal with at most three molecules in its cell, on a flat face. So small a cell can space the heads unevenly, which overstates a layer's crowding. A real layer has disordered chains, domains and pinholes, and may rebuild the face, as thiolates do on Cu, Ag and Au by binding adatoms. The search started from the stated form of the head, with acidic protons free to move, so another form may be lower. No barrier to forming the layer, or to its falling apart, was calculated. The energies leave out the entropy that a gas loses on binding, and any solvent, so they don't by themselves say which density forms. ", "face": {"name": "bare wurtzite ZnO(10-10)", "made": "The slab was cut from the bulk crystal, with 4 bilayers, of which the lowest 2 are held. Its back is bare and relaxed. It keeps the lattice constants of r²SCAN+rVV10, and was relaxed again in each layer's own cell."}, "molecule": {"formula": "C₁₀H₅F₁₇O₃S", "smiles": "OS(=O)(=O)CCC(F)(F)C(F)(F)C(F)(F)C(F)(F)C(F)(F)C(F)(F)C(F)(F)C(F)(F)F", "R": "1H,1H,2H,2H-perfluorodecyl"}, "equation": "R–SO₃H → RSO₃* + H*", "notation": "* marks what is on the face, and a negative energy is downhill from the clean face and the gas. The H* is on one of the face's anions. A tilt is from the face's normal, and the thickness runs from the clean face's highest atom to each molecule's highest, both other than H, and is averaged over the cell's molecules. The change of work function is that of the vacuum level over the face, against that under the slab. It leaves out band bending.", "layers": [{"molecules_per_nm²": 2.98, "area_per_molecule_Å²": 33.5, "molecules_in_the_cell": 1, "k_points": "3×3", "energy_of_the_equation_per_molecule_eV": {"rev-vdW-DF2": -3.42, "r²SCAN+rVV10": -3.84, "optB88-vdW": -4.06, "BEEF-vdW": -3.52}, "energy_per_area_in_rev-vdW-DF2_eV_per_nm²": -10.2, "change_of_work_function_eV": {"rev-vdW-DF2": 0.7, "r²SCAN+rVV10": 0.79, "optB88-vdW": 0.7, "BEEF-vdW": 0.82}, "tilt_of_each_tail_degrees": [41], "thickness_Å": 13.5, "gauche_bonds_within_the_cell's_tails": 0, "each_molecule's_bonds_to_the_face_Å": ["O–Zn 1.99, O–Zn 2.04"], "packings_relaxed_with_the_potential": 238, "DFT's_other_packings_above_it_eV_per_molecule": [0.01, 0.08]}, {"molecules_per_nm²": 2.39, "area_per_molecule_Å²": 41.9, "molecules_in_the_cell": 2, "k_points": "2×2", "energy_of_the_equation_per_molecule_eV": {"rev-vdW-DF2": -3.3, "r²SCAN+rVV10": -3.75, "optB88-vdW": -3.88, "BEEF-vdW": -3.3}, "energy_per_area_in_rev-vdW-DF2_eV_per_nm²": -7.9, "change_of_work_function_eV": {"rev-vdW-DF2": 0.59, "r²SCAN+rVV10": 0.67, "optB88-vdW": 0.6, "BEEF-vdW": 0.69}, "tilt_of_each_tail_degrees": [54, 52], "thickness_Å": 11.6, "gauche_bonds_within_the_cell's_tails": 0, "each_molecule's_bonds_to_the_face_Å": ["O–Zn 1.98, O–Zn 2.05", "O–Zn 1.99, O–Zn 2.09"], "packings_relaxed_with_the_potential": 476, "DFT's_other_packings_above_it_eV_per_molecule": [0.03, 0.06]}, {"molecules_per_nm²": 1.99, "area_per_molecule_Å²": 50.3, "molecules_in_the_cell": 1, "k_points": "2×3", "energy_of_the_equation_per_molecule_eV": {"rev-vdW-DF2": -3.36, "r²SCAN+rVV10": -3.78, "optB88-vdW": -3.94, "BEEF-vdW": -3.37}, "energy_per_area_in_rev-vdW-DF2_eV_per_nm²": -6.7, "change_of_work_function_eV": {"rev-vdW-DF2": 0.81, "r²SCAN+rVV10": 0.88, "optB88-vdW": 0.81, "BEEF-vdW": 0.88}, "tilt_of_each_tail_degrees": [58], "thickness_Å": 9.9, "gauche_bonds_within_the_cell's_tails": 0, "each_molecule's_bonds_to_the_face_Å": ["O–Zn 1.98, O–Zn 2.03"], "packings_relaxed_with_the_potential": 240, "DFT's_other_packings_above_it_eV_per_molecule": [0.05, 0.27]}], "between_the_densities": {"molecules_per_nm²_with_the_lowest_energy_per_molecule": {"rev-vdW-DF2": 2.98, "r²SCAN+rVV10": 2.98, "optB88-vdW": 2.98, "BEEF-vdW": 2.98}, "one_density_is_within_0.05_eV_of_the_lowest_in_every_method": true, "energy_of_each_added_molecule_eV": {"from 1.99 to 2.39 per nm²": {"rev-vdW-DF2": -3.0, "r²SCAN+rVV10": -3.6, "optB88-vdW": -3.6, "BEEF-vdW": -3.0}, "from 2.39 to 2.98 per nm²": {"rev-vdW-DF2": -3.9, "r²SCAN+rVV10": -4.2, "optB88-vdW": -4.8, "BEEF-vdW": -4.4}}, "note": "An added molecule's energy is a small difference between two layers, which magnifies their errors several times."}, "structure_of_one_layer": {"molecules_per_nm²": 2.98, "cell_Å": [[-3.226, 5.196, 0.0], [-3.226, -5.196, 0.0], [0.0, 0.0, 42.0]], "atoms_Å": ["Zn -4.84 0.16 1.34 held", "O -1.61 1.97 1.00 held", "Zn -3.23 2.58 1.82 held", "O -3.23 4.54 1.96 held", "Zn -3.23 5.18 3.88 held", "O -3.22 1.94 3.77 held", "Zn -1.61 2.56 4.68 held", "O -4.84 -0.67 4.76 held", "Zn -4.84 -0.04 6.65", "O -1.62 1.96 6.60", "Zn -3.23 2.54 7.60", "O -3.23 4.53 7.60", "Zn -3.14 5.16 9.48", "O -3.25 1.95 9.53", "Zn -4.83 -2.55 10.39", "O -4.84 -0.65 10.48", "Zn -1.62 0.16 1.34 held", "O -4.84 1.97 1.00 held", "Zn -3.23 -2.62 1.82 held", "O -3.23 -0.66 1.96 held", "Zn -3.23 -0.02 3.88 held", "O -3.22 -3.26 3.77 held", "Zn -4.84 2.56 4.68 held", "O -1.61 -0.67 4.76 held", "Zn -1.60 -0.02 6.65", "O -4.83 1.94 6.59", "Zn -3.22 -2.62 7.55", "O -3.21 -0.63 7.61", "Zn -3.30 -0.04 9.51", "O -3.23 -3.25 9.42", "Zn -1.65 -2.72 10.47", "O -1.60 -0.69 10.41", "O -5.36 2.25 12.39", "S -6.61 1.77 13.08", "O -6.40 0.63 13.93", "O -7.72 1.54 12.08", "C -7.17 3.19 14.02", "C -6.15 3.62 15.08", "C -6.63 4.90 15.73", "F -6.60 5.94 14.81", "F -7.94 4.77 16.14", "C -5.79 5.34 16.98", "F -5.79 4.29 17.86", "F -4.51 5.56 16.56", "C -6.31 6.62 17.72", "F -6.32 7.66 16.83", "F -7.59 6.40 18.15", "C -5.45 7.05 18.97", "F -4.18 7.32 18.54", "F -5.41 6.01 19.85", "C -6.00 8.31 19.73", "F -7.26 8.04 20.17", "F -6.05 9.36 18.85", "C -5.14 8.76 20.97", "F -5.09 7.72 21.87", "F -3.87 9.04 20.55", "C -5.70 10.01 21.72", "F -6.97 9.76 22.16", "F -5.73 11.07 20.86", "C -4.87 10.46 22.97", "F -4.88 9.51 23.93", "F -3.59 10.73 22.64", "F -5.43 11.58 23.47", "H -7.37 3.98 13.29", "H -8.12 2.87 14.47", "H -6.04 2.84 15.85", "H -5.16 3.81 14.64", "H -1.56 -0.25 11.30"]}, "run_times": ["rev-vdW-DF2 relaxation of a molecule in VASP, with the learned potential PET-MAD-S choosing the steps, 3 runs (36 atoms): 554 to 1,291 s each on 32 vCPUs (AMD EPYC).", "single points of a molecule in VASP, in rev-vdW-DF2, optB88-vdW, BEEF-vdW (36 atoms): 1,272 s on 32 vCPUs (AMD EPYC).", "single points of a molecule in VASP, in r²SCAN+rVV10 (36 atoms): 409 s on 32 vCPUs (Intel Xeon).", "search over packings with the learned potential PET-MAD-S and D3, 12 runs (44 to 84 atoms): 170 to 537 s each on 16 vCPUs (AMD EPYC, Intel Xeon).", "rev-vdW-DF2 relaxation in VASP, with the learned potential PET-MAD-S choosing the steps, 12 runs (68 to 152 atoms): 383 to 2,490 s each on 32 vCPUs (AMD EPYC, Intel Xeon).", "rev-vdW-DF2 relaxation in VASP, with the learned potential PET-MAD-S choosing the steps, 6 runs (32 to 48 atoms): 331 to 1,467 s each on 16 vCPUs (AMD EPYC, Intel Xeon).", "single points in VASP, in rev-vdW-DF2, optB88-vdW, BEEF-vdW, 4 runs (68 to 152 atoms): 488 to 2,499 s each on 32 vCPUs (AMD EPYC, Intel Xeon).", "single points in VASP, in r²SCAN+rVV10, 6 runs (32 to 152 atoms): 625 to 6,794 s each on 32 vCPUs (AMD EPYC, Intel Xeon).", "single points in VASP, in rev-vdW-DF2, with spin, 3 runs (68 to 152 atoms): 554 to 1,913 s each on 32 vCPUs (AMD EPYC).", "single points in VASP, in rev-vdW-DF2, optB88-vdW, BEEF-vdW, 2 runs (32 to 48 atoms): 1,223 to 1,798 s each on 16 vCPUs (AMD EPYC).", "search over packings with the learned potential PET-MAD-S and D3, 6 runs (104 to 152 atoms): 703 to 1,384 s each on 32 vCPUs (AMD EPYC, Intel Xeon)."]}